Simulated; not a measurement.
{"film": "amorphous In–Ga oxide (In:Ga = 1:1)", "defect": "an oxygen vacancy", "series": "Oxygen vacancies in amorphous In–Ga oxide (In:Ga = 1:1), from site to site", "method": "Plane-wave PAW DFT in our DFT code, at the one k-point (¼, ¼, ¼) and at the film's own fixed lattice. r²SCAN found the structures, with the middle of a smooth cutoff at 330 eV in the searches and then at 540 eV. HSE06, DD-PBE0 and HISS are single points at those structures, at 510 eV. DD-PBE0 has 1/ε∞ = 0.275 of exact exchange, by the film's calculated ε∞, and HISS is a double range-separated hybrid. An even number of electrons was relaxed without spin, and then tested for a lower magnetic state in r²SCAN, but in the hybrids only at saddles with a narrow gap. \"HSE06, relaxed\" is no single point, but has each structure converged again in HSE06. At each charge DFT relaxed starting structures about the site, and for a full shell that stayed there a learned potential proposed more. The lowest form at the site was taken, which needn't be the lowest in the cell. Where hops were searched, it then settled, step by step, into any lower minimum that it reaches with its electrons kept, either over less than 0.2 eV or, if that minimum is no hop away, by a way no higher than its lowest hop. Values are for the settled form unless they say otherwise. A vacancy lies at that O site of the perfect film which is left over when all O are matched to those by the least movement, so it can move while trapped electrons stay on some of the same metals. An ionised one often settles at another site, and its main level then includes that move. Annealing, which wasn't done, would let an ionised one find lower sites and the glass close up further about it, and so raise its levels. A hop moves an O or H by over 1.5 Å to another site, or changes what an H is bonded to. It keeps any trapped electrons at every minimum and saddle on its way, and in r²SCAN has a barrier back of at least 0.15 eV. Its barrier is r²SCAN's highest saddle over the start, with no zero-point energy or correction for images. Where it has several, those within 0.1 eV of that one were tested too, and some lower ones, as where its prefactor is large. Its rate adds the waiting time over any of them that lengthens the wait by a quarter or more in some method. An untested one may still be the slowest. A rate is along that one way, and counts no time in any minimum but the start. A hop's end may fall further. A single hop may be undone, so these aren't the activation energies of diffusion. Climbing-image nudged elastic bands (NEBs) ran towards the likeliest neighbouring minima. A saddle was sought at each hump, and any that converged was relaxed down both sides, until saddles, or NEBs with no hump, joined the two ends, or a few rounds had run. The lowest hops found are given, with each sort of end in turn. Rates are from harmonic transition-state theory with quantum modes and no thermal expansion, times Skodje and Truhlar's tunnelling factor for a parabolic barrier. A prefactor is one saddle's rate divided by exp(−barrier/kT), so it includes the zero-point energy, which the barrier leaves out. Every method's rate has r²SCAN's prefactor, in which any other mode within 15 cm⁻¹ of zero counts as 15. The modes are the whole cell's, at the lower cutoff. Structures and charges are r²SCAN's. In, Ga and Zn count as bonded to O within 2.65, 2.35 and 2.5 Å, and to H within 2.45, 2.2 and 2.25. A bond to O is broken or made if it passes that by 0.15 Å on both sides. Coordinates are in Å from the O, the vacant site, the H or the middle of two H.", "film's_making": "The film is modelled by 8 cubic, periodic and stoichiometric cells of 180 atoms, with no surface and no hydrogen of their own. A learned potential cooled each from a melt, at 10 K/ps from 1,900 to 700 K, at no pressure. r²SCAN relaxed the cells to zero pressure, though a cube keeps a shear stress of about 1 GPa, and aged them: it put a vacancy (neutral, and +2) or a proton at each O, or a hydride beside each metal atom, relaxed, undid that and relaxed again, and kept any form that was over 0.04 eV lower with no O–O or metal–metal bond. A wider search can still find lower ones. A sputtered or ALD film isn't made so, and its structure may differ.", "known_errors": "At 34 sites r²SCAN's search was repeated with twice the effort and another seed. Of their 50 lowest barriers, 37 stayed within 0.05 eV. The rest moved by a median of 24%, and three several-fold, mostly as the defect began in another form. At the full cutoff and with opposite finite differences, 12 hops' r²SCAN prefactors moved by 0.08 of a decade (root mean square; 20%), but the harmonic approximation itself wasn't tested. Converged again in cells eight times as large, in r²SCAN at the lower cutoff, 61 barriers moved by 0.10 eV (root mean square; 12% of their mean), and most where the defect rearranges the film widely. Nine more had saddles whose filled level lay over r²SCAN's conduction edge or within 0.3 eV of it, and at least four of those ionised. Even with their electrons kept at the defect, the nine fell by 25% on average (17% in HSE06 at those structures), and two by over 75%. At the same structures, 31 r²SCAN barriers differed in VASP by 0.05 eV (root mean square; 6%). Against the RPA at the same structures, 36 barriers of defects with H were on average 12% lower in r²SCAN, and 7 to 8% in HSE06 and DD-PBE0, while HISS's scattered by 12%. For 24 of bare vacancies, the root mean square difference was 5% in HSE06 and DD-PBE0, 10% in r²SCAN and 14% in HISS. ", "lab_check": "We found no measured barrier or rate that is known to be this defect's, so these values are unchecked. Models of films' anneals and transistors' drift that were built on like calculations have missed their tests against measurements.", "cell": {"atoms": "In36 Ga36 O108", "side_Å": 13.21, "film's_density_g/cm³": 6.02}, "site": "cell 2, site 170 (In2Ga), an O that was chosen at random, apart from its cell's others", "charges": [{"charge": "+2", "start": {"vacant_O_site_in_the_perfect_film": {"its_metals_(and_how_many_O_each_has)": "Ga at 1.81 Å (4 O), In at 2.05 Å (5 O), In at 2.21 Å (6 O)", "Bader_charge_e": -1.3, "electron's_potential_energy_over_the_mean_at_O_eV": 0.33}}, "search": "12 relaxations at neighbouring places, 31 NEBs and 28 saddles", "hops": [{"hop": "the vacancy moves", "saddles_on_the_way": 3, "film's_change": {"furthest_move": "O by 2.34 Å", "move_over_0.5_Å": "7 O and 2 Ga", "bonds_broken": "1 In–O and 2 Ga–O", "bonds_made": "2 In–O and 2 Ga–O"}, "saddle": {"its_unstable_mode_moves_most": "O", "moving_O's_metals": "Ga at 1.75 Å (4 O), In at 2.00 Å (5 O)", "atoms_within_3.5_Å_of_the_moving_O_xyz": "O 0.00 0.00 0.00; Ga 0.37 -1.56 0.71; In -1.23 0.70 -1.42; O -0.28 2.46 -1.03; O 0.20 -0.84 2.55; O 2.20 -1.36 1.02; Ga 1.95 0.09 2.20; O -2.16 -1.16 -1.63; O -1.33 2.04 1.66; Ga 0.28 2.86 0.77; In -1.79 0.12 2.44; O 1.64 1.83 1.76; O -0.33 -3.01 -0.12; O 1.18 0.82 -2.95; In 2.71 -0.39 -2.15", "imaginary_wavenumber_cm⁻¹": 145}, "end": {"metals_about_the_emptied_site": "In2Ga2"}, "end_over_the_start_eV": {"r²SCAN": 0.27, "HSE06": 0.27, "DD-PBE0": 0.26, "HISS": 0.18, "HSE06, relaxed": 0.27}, "barrier_eV": {"r²SCAN": 1.25, "HSE06": 1.24, "DD-PBE0": 1.23, "HISS": 1.19, "HSE06, relaxed": 1.24}, "barrier's_range_across_methods": {"eV": 0.06, "percent_of_their_mean": 5}, "zero-point_change_eV": 0.0, "rates": {"100 °C": {"prefactor_THz": 3.9, "log10_of_the_rate_per_second": {"r²SCAN": -4.3, "HSE06": -4.1, "DD-PBE0": -4.1, "HISS": -3.5, "HSE06, relaxed": -4.2}, "range_in_decades": 0.8}, "250 °C": {"prefactor_THz": 4.1, "log10_of_the_rate_per_second": {"r²SCAN": 0.6, "HSE06": 0.7, "DD-PBE0": 0.7, "HISS": 1.2, "HSE06, relaxed": 0.7}, "range_in_decades": 0.6}, "400 °C": {"prefactor_THz": 4.3, "log10_of_the_rate_per_second": {"r²SCAN": 3.3, "HSE06": 3.4, "DD-PBE0": 3.4, "HISS": 3.7, "HSE06, relaxed": 3.3}, "range_in_decades": 0.5}}}, {"hop": "the vacancy moves", "saddles_on_the_way": 3, "at_the_highest": "a rearrangement on the way", "film's_change": {"furthest_move": "O by 2.19 Å", "move_over_0.5_Å": "12 O, 4 Ga and 1 In", "bonds_broken": "4 In–O and 5 Ga–O", "bonds_made": "5 In–O and 5 Ga–O"}, "saddle": {"its_unstable_mode_moves_most": "O", "moving_O's_metals": "Ga at 1.87 Å (4 O), In at 2.09 Å (4 O), In at 2.55 Å (6 O)", "atoms_within_3.5_Å_of_the_moving_O_xyz": "O 0.00 0.00 0.00; Ga 0.33 -0.71 1.70; In -0.24 1.72 -1.17; In 2.19 -0.45 -1.23; O -1.00 0.37 2.53; Ga -2.39 0.20 1.39; O 0.18 0.39 -2.74; O 2.64 0.87 0.44; O -0.42 -2.41 1.44; O -1.73 -1.92 -1.71; O 1.62 -2.46 -1.20; O 1.14 2.98 -0.38; Ga -1.38 -0.60 -2.90; In -0.29 -3.18 -0.82; O 1.68 -0.48 2.87", "imaginary_wavenumber_cm⁻¹": 156}, "end": {"metals_about_the_emptied_site": "In2Ga"}, "end_over_the_start_eV": {"r²SCAN": 0.34, "HSE06": 0.37, "DD-PBE0": 0.37, "HISS": 0.37, "HSE06, relaxed": 0.38}, "barrier_eV": {"r²SCAN": 1.57, "HSE06": 1.64, "DD-PBE0": 1.64, "HISS": 1.64, "HSE06, relaxed": 1.65}, "barrier's_range_across_methods": {"eV": 0.08, "percent_of_their_mean": 5}, "zero-point_change_eV": -0.03, "rates": {"100 °C": {"prefactor_THz": 11.0, "log10_of_the_rate_per_second": {"r²SCAN": -8.2, "HSE06": -9.1, "DD-PBE0": -9.2, "HISS": -9.1, "HSE06, relaxed": -9.2}, "range_in_decades": 1.0}, "250 °C": {"prefactor_THz": 10.0, "log10_of_the_rate_per_second": {"r²SCAN": -2.1, "HSE06": -2.8, "DD-PBE0": -2.8, "HISS": -2.8, "HSE06, relaxed": -2.8}, "range_in_decades": 0.7}, "400 °C": {"prefactor_THz": 10.0, "log10_of_the_rate_per_second": {"r²SCAN": 1.3, "HSE06": 0.7, "DD-PBE0": 0.7, "HISS": 0.8, "HSE06, relaxed": 0.7}, "range_in_decades": 0.6}}}, {"hop": "the vacancy moves", "saddles_on_the_way": 6, "at_the_highest": "a rearrangement on the way", "film's_change": {"furthest_move": "O by 2.40 Å", "move_over_0.5_Å": "8 O, 4 Ga and 1 In", "bonds_broken": "3 In–O and 7 Ga–O", "bonds_made": "7 In–O and 5 Ga–O"}, "saddle": {"its_unstable_mode_moves_most": "Ga", "moving_O's_metals": "Ga at 1.82 Å (4 O), In at 2.15 Å (5 O), In at 2.26 Å (6 O)", "atoms_within_3.5_Å_of_the_moving_O_xyz": "O 0.00 0.00 0.00; Ga -0.87 1.02 -1.24; In -0.38 -0.81 1.95; In 1.45 1.57 0.71; Ga 2.08 -1.02 -0.87; O 0.60 2.24 -1.32; O 1.54 -2.21 0.63; O 0.99 0.61 2.58; O 1.46 -0.53 -2.48; O 2.99 0.12 0.30; O -2.03 2.28 -0.42; O -1.34 -2.56 1.37; O -2.50 0.02 2.11; O -1.90 0.93 -2.73", "imaginary_wavenumber_cm⁻¹": 39}, "end": {"metals_about_the_emptied_site": "InGa2"}, "end_over_the_start_eV": {"r²SCAN": 1.23, "HSE06": 1.31, "DD-PBE0": 1.32, "HISS": 1.39, "HSE06, relaxed": 1.31}, "barrier_eV": {"r²SCAN": 1.87, "HSE06": 2.04, "DD-PBE0": 2.07, "HISS": 2.29, "HSE06, relaxed": 2.02}, "barrier's_range_across_methods": {"eV": 0.41, "percent_of_their_mean": 20}, "zero-point_change_eV": -0.06, "rates": {"100 °C": {"prefactor_THz": 87.0, "log10_of_the_rate_per_second": {"r²SCAN": -11.4, "HSE06": -13.6, "DD-PBE0": -14.0, "HISS": -17.0, "HSE06, relaxed": -13.3}, "range_in_decades": 5.6}, "250 °C": {"prefactor_THz": 69.0, "log10_of_the_rate_per_second": {"r²SCAN": -4.2, "HSE06": -5.8, "DD-PBE0": -6.1, "HISS": -8.2, "HSE06, relaxed": -5.6}, "range_in_decades": 4.0}, "400 °C": {"prefactor_THz": 63.0, "log10_of_the_rate_per_second": {"r²SCAN": -0.2, "HSE06": -1.5, "DD-PBE0": -1.7, "HISS": -3.3, "HSE06, relaxed": -1.3}, "range_in_decades": 3.1}}}]}, {"charge": "0", "start": {"vacant_O_site_in_the_perfect_film": {"its_metals_(and_how_many_O_each_has)": "Ga at 1.81 Å (4 O), In at 2.05 Å (5 O), In at 2.21 Å (6 O)", "Bader_charge_e": -1.3, "electron's_potential_energy_over_the_mean_at_O_eV": 0.33}, "trapped_electrons": {"of_the_highest_filled_level": "Ga with 3 O has 19% (and gains 0.56 e), In with 3 O has 18% (and gains 0.60 e)", "closest_of_those_metals": "Ga–In at 2.62 Å, against 3.34 in the perfect film"}}, "search": "13 relaxations at neighbouring places, 15 NEBs and 18 saddles", "ionising": "It can give electrons to the conduction band. In r²SCAN the lowest such way found has its top 1.22 eV over the start. That is only an upper bound, and has no rate, since the band lies well over its true edge at this k-point. That way is lower than any hop that was found at this charge, so in r²SCAN it would probably ionise first.", "hops": [{"hop": "the vacancy moves", "saddles_on_the_way": 3, "film's_change": {"furthest_move": "O by 2.69 Å", "move_over_0.5_Å": "9 O, 2 In and 2 Ga", "bonds_broken": "6 In–O and 3 Ga–O", "bonds_made": "4 In–O and 3 Ga–O"}, "saddle": {"its_unstable_mode_moves_most": "O", "moving_O's_metals": "Ga at 1.90 Å (4 O), In at 2.10 Å (5 O)", "atoms_within_3.5_Å_of_the_moving_O_xyz": "O 0.00 0.00 0.00; Ga 0.92 -0.76 1.48; In -0.80 1.56 1.16; O -0.71 -0.23 2.42; Ga 0.62 0.98 -2.38; O -1.13 1.61 -1.84; Ga -1.66 -1.77 1.38; O 0.62 -0.81 -2.62; O 0.22 -2.50 1.46; O 1.96 1.77 -1.35; In -2.77 0.44 -1.02; O 0.71 2.92 1.01; In 3.15 0.40 -0.14; O -3.14 -0.70 0.79; O -1.70 -2.96 -0.25; Ga 2.16 -1.72 -2.12", "imaginary_wavenumber_cm⁻¹": 180}, "end": {"trapped_electrons": {"of_the_highest_filled_level": "In with 4 O has 20% (and gains 0.53 e), In with 4 O has 19% (and gains 0.55 e)", "closest_of_those_metals": "In–In at 2.75 Å, against 3.20 in the perfect film"}, "metals_about_the_emptied_site": "In2Ga"}, "end_over_the_start_eV": {"r²SCAN": -0.08, "HSE06": -0.22, "DD-PBE0": -0.25, "HISS": -0.41}, "barrier_eV": {"r²SCAN": 1.79, "HSE06": 2.04, "DD-PBE0": 2.2, "HISS": 2.55, "HSE06, relaxed": 2.08}, "barrier's_range_across_methods": {"eV": 0.76, "percent_of_their_mean": 36}, "zero-point_change_eV": -0.06, "rates": {"100 °C": {"prefactor_THz": 34.0, "log10_of_the_rate_per_second": {"DD-PBE0": -16.2}}, "250 °C": {"prefactor_THz": 27.0, "log10_of_the_rate_per_second": {"DD-PBE0": -7.8}}, "400 °C": {"prefactor_THz": 25.0, "log10_of_the_rate_per_second": {"DD-PBE0": -3.1}}}, "notes": ["At the saddle, in r²SCAN, HSE06, HISS and relaxed HSE06, the highest filled level lies over the conduction edge or within 0.3 eV of it, so in a larger cell the band may take its electrons.", "At the end, relaxing in HSE06 led to another structure, with a move of 0.6 Å, so that has no value."]}]}], "note_on_the_runs": "A run of rough relaxations has up to four, with the time of all and the steps of the longest.", "run_times": ["rough r²SCAN relaxations of a search, in our DFT code, 7 runs (179 atoms): 84 to 553 s each on 8 vCPUs (AMD EPYC).", "rough r²SCAN bands, with their saddles and descents, in our DFT code, 46 runs (179 atoms): 245 to 1,760 s each on 8 vCPUs (AMD EPYC, Intel Xeon).", "r²SCAN saddle search and single point, in our DFT code, 5 runs (179 atoms): 315 to 491 s each on 8 vCPUs (AMD EPYC).", "single points in HSE06, DD-PBE0, HISS, with the search for lower states, in our DFT code, 8 runs (179 atoms): 39 to 149 s each on one H200.", "HSE06 saddle search and single point, in our DFT code, 4 runs (179 atoms): 31 to 39 s each on one H200.", "r²SCAN relaxation and single point, in our DFT code, 4 runs (179 atoms): 272 to 396 s each on 8 vCPUs (AMD EPYC, Intel Xeon).", "HSE06 relaxation and single point, in our DFT code, 4 runs (179 atoms): 22 to 31 s each on one H200.", "the whole cell's rough r²SCAN force constants, by finite differences, in our DFT code, 6 runs (179 atoms): 188 to 270 s each on one H200."]}